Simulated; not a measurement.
{"property": "how strain changes a point defect's energies", "host": "4H-SiC", "formula": "SiC", "defect": "As on a site of Si paired with an interstitial F", "symbol": "As_Si–F_i", "method": "Plane-wave PAW DFT, in a supercell of 160 sites with one k-point away from Γ, Gaussian smearing of 0.01 eV and no symmetry, at 0 K and without vibrations, dispersion or spin–orbit coupling. Each charge starts from its own lowest site, structure and spin, which a search of many sites, rebonded shapes and random moves had found in r²SCAN and HSE06, without strain and with an older build. HSE06 relaxed the atoms to 0.005 eV/Å without strain, and to 0.01 at each strain of the series. DD-r²SCAN and r²SCAN each moved the atoms again, without strain. Each method has its own lattice and elastic constants, and its cutoff's middle is 510 eV in HSE06, 570 eV in DD-r²SCAN and 570 eV in r²SCAN. DD-r²SCAN is a dielectric-dependent global hybrid on r²SCAN, whose 15.1% of exact exchange is the inverse of r²SCAN's optical permittivity. G₀W₀ gives only the slope of the host's gap, on r²SCAN's orbitals and lattice and among 6×6×2 k-points. Each relaxed cell was searched for lower electronic states. A strained one starts from the unstrained structure and magnetic order, so another form may come lower under strain. Dipoles come from the stress less the perfect supercell's, averaged over the defect's own symmetry. Charged formation energies have Kumagai and Oba's correction, with r²SCAN's static permittivity and its slope in the strain. Their dipoles take the band edge's own slope, in place of the program's estimated offset.", "known_error": "Against measurements, and as a share of their mean size, HSE06 missed the volumes of 12 dopants in Si, Ge, GaAs and diamond by 20% on average, the pressure shifts of 16 levels in Si, Ge, GaAs and InP by 19%, and the traceless dipoles of 6 defects in Si and diamond by 26%, with every clear sign right. Most of those levels' shifts are largely the band's own. No other host was checked, and so no oxide or nitride.", "definitions": "Strain and stress are positive in tension. The conventional cell's a lies along x and its b in the plane of x and y, and tensors are listed as xx, yy, zz, yz, xz and xy. The elastic dipole is minus the formation energy's slope in the strain, with the atoms' chemical potentials fixed. The relaxation volume is that energy's slope in the pressure, where 1 Å³ is 6.24 meV/GPa. It's the crystal's change of volume at a fixed number of sites. An atom's listed neighbours are only its nearest, and may leave out bonds that are over about a tenth longer. A charged defect's values depend on where its electrons go, and have the Fermi level tied to the valence band's top unless they name the conduction band. Where a strain splits either edge, dipoles and slopes take its mean, while the series takes the highest valence state and the lowest conduction one. Under biaxial strain the crystal is a film on the named plane with a free face, and under uniaxial stress a bar along the named direction with free sides, both by linear elasticity. Slopes are for the printed orientation under each equivalent plane or direction. The series takes at each sign the one that lowers the energy most, as if the defect could turn. Each charge is oriented and turned by itself, so the difference of two charges' printed slopes needn't be a level's. The values hold only for the printed form and its copies under the host's symmetry. Any form on an unlike site or along an unlike bond (basal instead of along c, or the reverse) wasn't strained, though it can lie close in energy and have slopes of the other sign.", "notes": ["At the charge +2: In the search this pair lay above its separated parts at every Fermi level, so it isn't bound, and would last only while they can't move."], "host_crystal": {"space_group": "P6_3mc", "a_b_c_Å": {"HSE06": [3.073, 3.073, 10.056], "DD-r²SCAN": [3.069, 3.069, 10.048], "r²SCAN": [3.078, 3.078, 10.077]}, "volume_per_atom_Å3": {"HSE06": 10.28, "DD-r²SCAN": 10.25, "r²SCAN": 10.33}, "bulk_modulus_GPa": {"HSE06": 232, "DD-r²SCAN": 235, "r²SCAN": 227}, "elastic_constants_in_HSE06_GPa": {"C11": 528, "C12": 115, "C13": 57, "C33": 577, "C44": 171, "C66": 207}, "band_gap_eV": {"HSE06": 3.15, "DD-r²SCAN": 3.51, "r²SCAN": 2.61}, "gap_under_pressure_meV_per_GPa": {"HSE06": 2.3, "DD-r²SCAN": 3.0, "r²SCAN": 2.3, "G₀W₀": 4.4}, "dipole_to_add_per_unit_charge_for_the_conduction_band_in_HSE06_eV": [-2.6, -2.6, 6.8, 0.0, 0.0, 0.0]}, "states": [{"charge": 2, "net_spin_μB": 0, "structure_in_HSE06": {"point_group_within_0.1_Å": "1", "in_words": "One As has 4 C at 1.91 to 1.94 Å, and lies on a site of Si, which in the perfect crystal has 4 neighbours at a mean 1.88 Å. One F lies between the sites, with 1 C at 1.47 Å and 1 Si at 1.69 Å. One C has 1 F at 1.47 Å and 3 Si at 1.86 to 1.88 Å, and lies 0.49 Å from a site of C, which in the perfect crystal has 4 neighbours at a mean 1.88 Å. The host's other largest moves are Si by 0.69 Å.", "nearest_atoms_Å": ["C 0.54 1.02 1.27", "F 0.46 0.63 -0.15", "As -1.00 -1.65 -1.12", "Si 0.54 1.02 -1.79", "Si 0.53 2.87 1.50", "Si -1.08 0.11 1.59", "Si 2.15 0.09 1.57", "C -1.00 -3.46 -1.73", "C -2.56 -0.76 -1.75", "C 0.56 -0.84 -1.92", "C -0.99 -1.63 0.82"]}, "Bader_charges_and_volumes_in_HSE06": "As +1.50 e and 10.8 Å³; F -0.82 e and 8.7 Å³; C -1.59 e and 12.4 Å³; the perfect host's C -2.86 e and 16.3 Å³; the perfect host's Si +2.86 e and 4.3 Å³", "elastic_dipole_eV": {"HSE06": [11.7, 12.0, 28.2, -0.4, -0.1, 0.0], "DD-r²SCAN": [11.5, 11.9, 28.8, -0.3, -0.1, 0.0], "r²SCAN": [11.9, 12.3, 28.6, -0.3, -0.1, 0.0]}, "relaxation_volume_Å3": {"HSE06": 12.0, "DD-r²SCAN": 11.9, "r²SCAN": 12.5}, "relaxation_volume_with_the_Fermi_level_at_the_conduction_band_Å3": {"HSE06": 12.7, "DD-r²SCAN": 12.9, "r²SCAN": 13.2}, "slopes_of_the_formation_energy": {"meV_per_%_of_biaxial_strain": {"(0 0 1)": {"HSE06": -182, "DD-r²SCAN": -181, "r²SCAN": -191}}, "meV_per_%_of_strain_under_uniaxial_stress": {"[1 0 0]": {"HSE06": -70, "DD-r²SCAN": -70, "r²SCAN": -74}, "[1 1 0], [0 1 0]": {"HSE06": -73, "DD-r²SCAN": -73, "r²SCAN": -78}}}}, {"charge": 0, "net_spin_μB": 0, "structure_in_HSE06": {"point_group_within_0.1_Å": "m", "in_words": "One F lies between the sites, with 3 Si at 1.87 to 1.89 Å. One As has 4 C at 1.92 to 1.94 Å, and lies on a site of Si, which in the perfect crystal has 4 neighbours at a mean 1.88 Å.", "nearest_atoms_Å": ["F 0.00 -0.88 -0.93", "As 0.00 0.88 0.93", "Si -1.52 -0.03 -1.62", "Si 1.52 -0.03 -1.62", "Si 0.00 -2.65 -1.59", "C 0.00 0.88 2.85", "C 0.00 2.69 0.28", "C -1.63 0.01 0.34", "C 1.63 0.01 0.34"]}, "Bader_charges_and_volumes_in_HSE06": "F -0.99 e and 7.4 Å³; As +1.44 e and 10.8 Å³", "elastic_dipole_eV": {"HSE06": [13.9, 15.2, 15.8, -0.1, 0.0, 0.0], "DD-r²SCAN": [14.0, 15.4, 16.2, -0.1, 0.0, 0.0], "r²SCAN": [14.2, 15.4, 16.2, -0.1, 0.0, 0.0]}, "relaxation_volume_Å3": {"HSE06": 10.3, "DD-r²SCAN": 10.4, "r²SCAN": 10.8}, "slopes_of_the_formation_energy": {"meV_per_%_of_biaxial_strain": {"(0 0 1)": {"HSE06": -259, "DD-r²SCAN": -264, "r²SCAN": -267}}, "meV_per_%_of_strain_under_uniaxial_stress": {"[1 0 0]": {"HSE06": -94, "DD-r²SCAN": -98, "r²SCAN": -99}, "[1 1 0], [0 1 0]": {"HSE06": -106, "DD-r²SCAN": -109, "r²SCAN": -111}}}}], "levels": [{"transition": "(+2/0)", "above_the_valence_band_eV": {"HSE06": 0.51, "DD-r²SCAN": 0.59, "r²SCAN": 0.08}, "growth_of_its_distance_from_the_valence_band_meV_per_GPa": {"HSE06": -5, "DD-r²SCAN": -5, "r²SCAN": -5}, "growth_of_its_distance_from_the_conduction_band_meV_per_GPa": {"HSE06": 7, "DD-r²SCAN": 8, "r²SCAN": 8}}], "agreement_of_the_methods": "Each of the defect's volumes and slopes has 3 methods. Of the 11 that aren't close to zero, they agree on every sign, and their range is a median 5% of the largest size. They agree on the order of the charges' volumes. With r²SCAN in a supercell of 320 sites with its own shape and k-point, the relaxation volume of the charge +2 is 12.5 Å³ against 12.5, which differs by 0% of the host's volume per atom. Its dipole's components change by up to 0.2 eV and its principal values by 0.1, of at most 28.7. With r²SCAN in a supercell of 320 sites with its own shape and k-point, the relaxation volume of the charge 0 is 10.7 Å³ against 10.8, which differs by 0% of the host's volume per atom. Its dipole's components change by up to 0.2 eV and its principal values by 0.2, of at most 16.2.", "series_in_HSE06": {"hydrostatic_pressure": {"volume_change_%": [-1.5, 0.0, 1.5], "pressure_GPa": [3.6, 0.0, -3.38], "band_gap_eV": [3.153, 3.146, 3.138], "charge_+2": {"change_in_formation_energy_meV": [264, 0, -256], "the_same_at_the_conduction_band_meV": [278, 0, -272], "mean_distance_from_As_to_its_4_nearest_C_Å": [1.911, 1.921, 1.931], "mean_distance_from_F_to_its_1_nearest_C_Å": [1.464, 1.47, 1.475]}, "charge_0": {"change_in_formation_energy_meV": [228, 0, -220], "mean_distance_from_F_to_its_3_nearest_Si_Å": [1.87, 1.877, 1.884], "mean_distance_from_As_to_its_4_nearest_C_Å": [1.922, 1.932, 1.941]}, "(+2/0)_above_the_valence_band_eV": [0.492, 0.51, 0.527]}, "biaxial_strain_on_(0 0 1)": {"strain_%": [-2.0, -1.0, 0.0, 1.0, 2.0], "stress_GPa": [-13.7, -6.58, 0.0, 6.06, 11.62], "volume_change_per_unit_strain": 1.8, "band_gap_eV": [2.986, 3.073, 3.146, 3.145, 3.042], "rise_of_the_valence_top_beyond_its_mean_slope_meV": [13, 3, 0, 64, 161], "charge_+2": {"change_in_formation_energy_meV": [400, 192, 0, -56, -42], "the_same_at_the_conduction_band_meV": [80, 45, 0, -58, -250], "mean_distance_from_As_to_its_4_nearest_C_Å": [1.899, 1.91, 1.921, 1.932, 1.943], "mean_distance_from_F_to_its_1_nearest_C_Å": [1.468, 1.468, 1.47, 1.47, 1.471]}, "charge_0": {"change_in_formation_energy_meV": [528, 262, 0, -256, -506], "mean_distance_from_F_to_its_3_nearest_Si_Å": [1.854, 1.866, 1.877, 1.888, 1.899], "mean_distance_from_As_to_its_4_nearest_C_Å": [1.908, 1.92, 1.932, 1.943, 1.955]}, "(+2/0)_above_the_valence_band_eV": [0.574, 0.545, 0.51, 0.41, 0.277]}, "uniaxial_stress_along_[1 0 0]_unless_another_is_named": {"strain_%": [-1.0, 0.0, 1.0], "stress_GPa": [-5.12, 0.0, 4.87], "volume_change_per_unit_strain": 0.71, "band_gap_eV": [3.04, 3.146, 3.069], "rise_of_the_valence_top_beyond_its_mean_slope_meV": [55, 0, 50], "charge_+2": {"direction": ["[1 0 0]", null, "[1 1 0]"], "change_in_formation_energy_meV": [180, 0, 25], "the_same_at_the_conduction_band_meV": [-32, 0, -129], "mean_distance_from_As_to_its_4_nearest_C_Å": [1.916, 1.921, 1.925], "mean_distance_from_F_to_its_1_nearest_C_Å": [1.47, 1.47, 1.47]}, "charge_0": {"direction": ["[1 0 0]", null, "[1 1 0]"], "change_in_formation_energy_meV": [95, 0, -105], "mean_distance_from_F_to_its_3_nearest_Si_Å": [1.873, 1.877, 1.881], "mean_distance_from_As_to_its_4_nearest_C_Å": [1.927, 1.932, 1.936]}, "(+2/0)_above_the_valence_band_eV": [0.467, 0.51, 0.445]}}, "run_times": ["HSE06 relaxation and search for lower states of the perfect supercell, in the DFT code (160 atoms): 21 s on one H100.", "HSE06 relaxation and search for lower states, in the DFT code, 2 runs (161 atoms): 24 to 26 s each on one H100.", "HSE06 relaxations and searches for lower states under strain of the perfect supercell, in the DFT code, 4 runs (160 atoms): 33 to 60 s each on one H200.", "HSE06 relaxations and searches for lower states under strain, in the DFT code, 2 runs (161 atoms): 128 to 138 s each on one H100.", "DD-r²SCAN relaxation and search for lower states of the perfect supercell, in the DFT code (160 atoms): 26 s on one H100.", "DD-r²SCAN relaxation and search for lower states, in the DFT code, 2 runs (161 atoms): 29 to 38 s each on one H100.", "r²SCAN relaxation and search for lower states of the perfect supercell, in the DFT code (160 atoms): 89 s on 8 vCPUs (AMD EPYC).", "r²SCAN relaxation and search for lower states, in the DFT code, 2 runs (161 atoms): 85 to 96 s each on 8 vCPUs (AMD EPYC).", "r²SCAN relaxation and search for lower states of the perfect supercell, in the DFT code (320 atoms): 162 s on 16 vCPUs (AMD EPYC).", "r²SCAN relaxation and search for lower states, in the DFT code, 2 runs (321 atoms): 421 to 505 s each on 16 vCPUs (AMD EPYC)."]}